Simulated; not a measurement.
{"formula": "Ra2PtH6", "space_group": "Cmce", "property": "orbital make-up of the electronic states", "method": {"name": "r²SCAN, with Löwdin's projections of the states", "program": "our DFT code", "known_error": "In our tests on 61 crystals, our DFT code and VASP agreed within 0.05 eV on a centre and 1 point on a share nine times in ten, but another choice of orbitals often changes a share by 10 to 60% of itself, and typically moves a centre by 0.1 eV, or by 0.3 for an early metal's d and 0.7 for a metal's p."}, "notes": ["Our DFT code projects the states on free atoms' orbitals, made orthogonal by Löwdin's method, and our own script averages over energy, so counts and shares are approximate.", "A shell's centre is the mean energy of the middle 80% of its filled states, over all its element's atoms, and its marks are the means around their 10% and 90% points. Its count includes its share of the bonds, so a formally empty shell has one too.", "Energies are from the valence-band top, and states are counted down to −12 eV. A shell may have gaps between its marks, so its centre is a mean and needn't be a level. Weight in a distant band can pull a mark far out, and the centre too.", "The shares of the highest filled and the lowest empty state are means over any states that are degenerate with them. Those within 0.3 eV can differ, since a flatter band nearby can outweigh that state.", "The rest of the states lies in shells that aren't named, such as most elements' outer s, or in no orbital, as between the atoms. Most metals' empty p shells aren't projected on, so their neighbours' counts and shares take in part of that weight.", "The empty d shell of Ra is projected on for the shares, and not for the counts.", "The d shell of Ra is wide enough to take in part of the neighbours' states, so its weight in the filled states can be too high.", "These states are calculated without spin–orbit coupling, which would split Pt 5d.", "The remaining notes are on the crystal's structure and ground state.", "Nearly all the compounds of Ra from which the hull is built are copies of like elements' compounds, so a missing competing phase is likelier than usual.", "The gap in r²SCAN is typically 20 to 30% too narrow, by our tests.", "With spin–orbit coupling a gap in r²SCAN is usually too narrow, so it needn't be nearer the real one than the gap without."], "structure": {"cell": {"a": 14.893, "b": 6.187, "c": 6.189}, "sites": [["Ra", "8d", 0.3599, 0, 0], ["Pt", "4a", 0, 0, 0], ["H", "8d", 0.111, 0, 0], ["H", "8e", 0.25, 0.25, 0.25], ["H", "8f", 0, 0.1894, 0.8104]], "relaxed_in": "r²SCAN", "starting_structure": "a guess, made by putting other elements into another crystal's structure, with its cell estimated from like compounds, by learned potentials and a fit to DFT's volumes"}, "values": {"filled_shells": {"Pt 5d": {"electrons_per_atom": 9.1, "centre_eV": -2.01, "lower_mark_eV": -5.4, "upper_mark_eV": -0.8}, "H 1s": {"electrons_per_atom": 1.5, "centre_eV": -2.28, "lower_mark_eV": -6.2, "upper_mark_eV": -0.6}}, "shares_within_0.3_eV_of_the_valence_band_top_percent": {"Pt 5d": 51, "H 1s": 29, "Ra 6d": 9, "the rest": 12}, "shares_within_0.3_eV_of_the_conduction_band_bottom_percent": {"Ra 6d": 57, "Pt 5d": 15, "H 1s": 12, "the rest": 16}, "shares_of_the_highest_filled_state_percent": {"Pt 5d": 49, "H 1s": 34, "Ra 6d": 7, "the rest": 11}, "shares_of_the_lowest_empty_state_percent": {"Ra 6d": 60, "Pt 5d": 15, "H 1s": 10, "the rest": 15}}, "ground_state": {"method": "r²SCAN", "program": "our DFT code", "energy_above_hull_meV_per_atom": 0, "magnetic_order": "none"}, "run_times": {"this_property": ["Our DFT code, r²SCAN single point with density of states, 2 runs (18 atoms, 100 k-points, 900-point k-mesh for the density of states): 39 to 43 s each on 16 vCPUs (Intel Xeon).", "Of these, the runs added for the analysis of the shells (methods run: r²SCAN) used 11 vCPU-minutes.", "Of these, the runs added for the analysis of the band edges (methods run: r²SCAN) used 10 vCPU-minutes.", "A calculation may also rest on runs that weren't added for it."]}}